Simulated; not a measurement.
{"formula": "TaPtTe2", "space_group": "P2_1/c", "property": "plasma frequency and Fermi velocity", "method": {"name": "r²SCAN+rVV10", "program": "The DFT code and BoltzTraP2 26.3.1", "known_error": "In our tests on 28 metals, its plasma frequencies missed the measured ones by 13% in the median and were mostly too high, most of all in the magnets Fe and FeSn, at 1.7 and 2.6 times the measured."}, "notes": ["BoltzTraP2 interpolated the bands from 3184 irreducible k-points. The sums over the Fermi surface are at 300 K, without spin–orbit coupling. The plasma frequency is Drude's, unscreened. All electrons are taken to have one mean free path λ, which isn't calculated. Correlations that make electrons heavier are left out."], "values": {"plasma_frequency_eV": 1.75, "rms_fermi_velocity_1e5_m_per_s": 2.29, "resistivity_times_mean_free_path_1e-16_ohm_m2": 40.9, "lowest_plasma_frequency_eV": 1.48, "highest_plasma_frequency_eV": 2.03, "resistivity_times_mean_free_path_along_best_axis_1e-16_ohm_m2": 33.3, "resistivity_times_mean_free_path_along_worst_axis_1e-16_ohm_m2": 50.2}, "structure": {"cell": {"a": 8.473, "b": 6.379, "c": 8.071, "beta": 116.1}, "sites": [["Pt", "4e", 0.1226, 0.1453, 0.0554], ["Ta", "4e", 0.0244, 0.5219, 0.8184], ["Te", "4e", 0.2323, 0.7292, 0.1492], ["Te", "4e", 0.3264, 0.2329, 0.4069]], "relaxed_in": "r²SCAN+rVV10", "starting_structure": "a guess, made by putting other elements into a known structure and scaling its cell"}, "ground_state": {"method": "r²SCAN+rVV10", "program": "dft", "energy_above_hull_meV_per_atom": 126, "magnetic_order": "none"}, "notes_on_the_results": {"notes": ["The plasma frequency is 2.03 eV along b, 1.68 at 11° from the normal to the ab plane and 1.48 at 11° from a, with a root mean square of 1.75. On their own k-mesh, these sums have 0.54 states per eV and atom at the Fermi level.", "The resistivity times λ is 33.3 × 10⁻¹⁶ Ω m² along b, 42.8 at 13° from the normal to the ab plane and 50.2 at 13° from a, with a harmonic mean of 40.9."]}, "run_times": {"this_property": ["r²SCAN+rVV10 single point with band energies, 11 runs (16 atoms, 120 k-points): from 28 s (bands at 65 k-points) to 2.7 min (bands at 1,170 k-points) on 16 vCPUs, summing to 15 min.", "BoltzTraP2, band interpolation and Boltzmann transport, 4 runs (16 atoms, 5 bands): from 2 s (65 irreducible k-points) to 9 s (1,170 irreducible k-points) on 4 vCPUs (AMD EPYC), summing to 17 s.", "BoltzTraP2, band interpolation and Boltzmann transport (16 atoms, 5 bands, 3,184 irreducible k-points): 21 s on 32 vCPUs (AMD EPYC).", "Together these used 4.2 vCPU-hours."]}}